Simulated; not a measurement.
{"material": "P6₃/mmc Ho(10-10) on Pm-3m LaAlO₃(110)", "family": "metals on semiconductors and insulators", "design": {"substrate": "LaAlO3 Pm-3m", "film": "Ho", "fit": 1}, "method": "One abrupt interface between two stoichiometric slabs in vacuum, at 0 K, with the film strained to the substrate. Indices are on the axes of each space group's standard setting. Each crystal was relaxed beforehand in r²SCAN+rVV10 in VASP. The learned potential PET-MAD ranked its faces and endings, and with D3 chose the arrangement, and but for magnetic metals and some other magnets set the film's thinning and inner displacements and each slab's far face, which DFT holds as they are. r²SCAN+rVV10 in our DFT code (PAW, 480 eV, dipole correction) relaxed up to 6 Å on each side of the interface, and the same atoms of each slab alone, for up to three pairs of endings. The values are those of the pair with the highest work of separation less the cost of its two cuts, which is the potential's less what the bare slabs gain in DFT. Band edges are those of the unstrained bulk crystals in HSE06, plus any spin–orbit shift from r²SCAN in VASP, lined up by the atoms' potentials in each slab's middle, and followed to the interface along any field there.", "check_against_measurements": {"summary": "The barriers were compared with published measurements on 249 pairs, whatever face was measured and with a pair's two barriers related by its measured gap, and were 0.45 eV off for electrons and 0.53 for holes (root mean square), with the largest misses on wide gaps. Their differences between two substrates under one metal beat predicting none, though for electrons only narrowly without the gaps of over 5 eV, but those between two metals on one substrate didn't: they were 0.44 eV off against 0.38, though 70% of those measured at 0.2 eV or more had the right sign. The works were compared with those of 62 pairs, mostly from liquid drops on ceramics or glass and then raised by 28% (the median by which the solid metals' calculated surface energies exceed their liquids' measured surface tensions), and were 0.76 J/m² too high on average, most of all on nitrides, SiC and diamond, and their differences were worse than predicting none (1.04 against 0.54 J/m²). The dipole is unchecked. Where two metals' barriers were calculated to differ by 0.65 eV or more, the measured difference was typically a third of that, so a ranking of metals is the calculation's, and may not hold in real contacts. The 25 electron barriers that were calculated at 0.6 eV or less, with 1.5 eV or more for holes, were 0.5 eV too low on average. About a fifth of the library was added after this comparison: most of its magnets, ordered alloys and semimetals, every crystal of over 24 atoms, and those with Pr, Nd or a noble gas. Eleven electron barriers with those metals, seven of them Cr's, were then 0.77 eV off, or 0.43 without Cr on BN, which was 2.2 eV too low. Three more were stopped unfinished.", "properties": {"electron barrier": {"bar": "missed, with an error in a change of substrate of 0.63 eV, against a bar of 0.40 and 1.31 for predicting no change", "least_change_taken_as_resolved": "0.65 eV"}, "hole barrier": {"bar": "missed, with an error in a change of substrate of 0.80 eV, against a bar of 0.40 and 1.71 for predicting no change", "least_change_taken_as_resolved": "0.8 eV"}}, "failed": {"a barrier's change between two metals on one substrate": "an error of 0.44 eV, against a bar of 0.40 and 0.38 for predicting no change", "work of separation": "an error in a change of 1.04 J/m², against a bar of 0.45 and 0.54 for predicting no change"}}, "known_limit": "Against measurements of liquid metals on crystals with a gap, this method's works of separation did worse than predicting no change. They are those of ideal, clean faces, and can be many times the measured ones, above all on diamond, SiC and nitrides. Where our DFT code holds a lanthanide's 4f shell in the core, it uses pslibrary's PAW files with an added f projector. That projector was set by agreement with VASP, so a repeat in VASP isn't wholly independent.", "warnings": ["The 4f electrons of Ho are held in the core, as for a trivalent atom, by pslibrary's PAW files with an added f projector that was set by agreement with VASP.", "Nothing tests how far the two crystals would react in time, or whether this interface could be grown. Other faces, endings or oxygen contents can give very different values."], "caution": "Some of these results are doubtful; see the notes after them.", "substrate": {"formula": "LaAlO3", "space_group": "Pm-3m", "lattice_lengths_A": [3.775, 3.775, 3.775], "face": "(110)", "cells_in_the_ending": 1, "outer_planes_before_relaxing": "O, LaAlO at 1.3 Å, O₂ at 2.7 Å (the cut goes through a plane of O₂, and leaves it partly filled, with O)", "on_the_relaxed_bare_face": "each element's outermost atom lies at a depth of 0.0 Å for O, 0.9 Å for La and 1.1 Å for Al", "hse06_gap_eV": 4.87, "r2scan_rvv10_gap_without_spin_orbit_coupling_eV": 4.0, "spin_orbit_coupling_included": true, "bare_ionisation_energy_eV": 7.4, "bare_electron_affinity_eV": 2.53}, "film": {"formula": "Ho", "space_group": "P6_3/mmc", "lattice_lengths_A": [3.595, 3.595, 5.544], "face": "(10-10)", "cells_in_the_ending": 1, "outer_planes_before_relaxing": "Ho, Ho at 1.0 Å", "note": "The lattice lengths are the unstrained crystal's, and the bare levels the strained film's.", "bare_work_function_eV": 3.49}, "fit": "6 cells of Ho(10-10) on 6 of LaAlO₃(110), with [1-210] along [1-10], in 120.9 Å² and 258 atoms; the film is strained by +2.1% and −1.0% in the plane and −0.4% along its normal", "values": {"electron_barrier_eV": 0.31, "hole_barrier_eV": 4.55, "work_of_separation_J_per_m2": 2.54, "shortest_distance_across_A": 2.22, "interface_dipole_eV": 0.65}, "standard_errors": {}, "definitions": {"electron_barrier_eV": "The substrate's conduction edge less the Fermi level.", "hole_barrier_eV": "The Fermi level less the substrate's valence edge.", "work_of_separation_J_per_m2": "The energy to part the interface into two relaxed slabs, with the film still strained.", "shortest_distance_across_A": "The shortest distance between an atom of the substrate and one of the film.", "interface_dipole_eV": "How far joining raises the film's levels against the substrate's, from where a common vacuum level puts them."}, "search": ["the learned potential PET-MAD, with D3's dispersion, relaxed 32 placings, and has a work of separation of 2.43 J/m² for this one", "LaAlO₃ ends, before relaxing and in one cell of its face, in O, LaAlO at 1.3 Å, O₂ at 2.7 Å (the cut goes through a plane of O₂, and leaves it partly filled, with O)", "Ho ends, before relaxing and in one cell of its face, in Ho, Ho at 1.0 Å", "the potential has no spin, and was given Y in place of Ho"], "other_endings": [], "bonding": "shortest distance across 2.22 Å (Ho–O, the film's atom first); contacts within 1.17 times their covalent radii and 0.7 Å of both atoms' shortest: Ho–O 19.8 per nm² at 2.22–2.55 Å, Ho–Al 6.6 per nm² at 3.00–3.07 Å", "structure": {"cell_A": [[0.0, 10.677, 0.0], [-11.325, 0.0, 0.0], [0.0, 0.0, 43.2]], "symbols": "O La Al O O O La Al O O O La Al O O O La Al O O O La Al O O O La Al O O O La Al O O O La Al O O O La Al O O O La Al O O O La Al O O O La Al O O O La Al O O O La Al O O O La Al O O O La Al O O O La Al O O O La Al O O O La Al O O O La Al O O O La Al O O O La Al O O O La Al O O O La Al O O O La Al O O O La Al O O O La Al O O O La Al O O O La Al O O O La Al O O O La Al O O O La Al O O O La Al O O O La Al O O O La Al O O O La Al O O O La Al O O O La Al O O O La Al O O O La Al O O O La Al O O O La Al O O Ho Ho Ho Ho Ho Ho Ho Ho Ho Ho Ho Ho Ho Ho Ho Ho Ho Ho Ho Ho Ho Ho Ho Ho Ho Ho Ho Ho Ho Ho Ho Ho Ho Ho Ho Ho Ho Ho Ho Ho Ho Ho Ho Ho Ho Ho Ho Ho", "substrate_atoms": 210, "positions_from_the_learned_potential_A": [[-5.66, 4.32, 6.67], [-7.55, 5.28, 7.63], [-5.66, 2.82, 7.74], [-7.55, 2.53, 7.57], [-5.66, 1.28, 8.88], [-5.66, 3.9, 9.2], [-7.55, 2.65, 10.38], [-5.66, 5.34, 10.35], [-7.55, 5.36, 10.35], [-5.66, 4.06, 11.76], [-5.66, 1.38, 11.65], [-7.55, 0.0, 13.03], [-5.66, 2.67, 13.03], [-7.55, 2.67, 13.03], [-5.66, 1.33, 14.36], [-5.66, 4.0, 14.36], [-7.55, 2.67, 15.7], [-5.66, 0.0, 15.7], [-7.55, 0.0, 15.7], [-5.66, 4.0, 17.03], [-5.66, 1.33, 17.03], [-7.55, 0.0, 18.37], [-5.66, 2.67, 18.37], [-7.55, 2.67, 18.37], [-5.66, 1.35, 19.75], [-5.66, 4.0, 19.73], [-7.55, 2.66, 21.01], [-5.66, 10.67, 21.04], [-7.55, 0.01, 21.05], [-5.66, 3.97, 22.4], [-5.66, 1.29, 22.48], [-7.54, 10.63, 23.66], [-5.66, 2.63, 23.78], [-7.55, 2.65, 23.77], [-5.66, 3.99, 25.13], [-5.66, 9.66, 6.67], [-7.55, 10.61, 7.63], [-5.66, 8.16, 7.74], [-7.55, 7.87, 7.57], [-5.66, 6.62, 8.88], [-5.66, 9.23, 9.2], [-7.55, 7.99, 10.38], [-5.66, 0.0, 10.35], [-7.55, 0.02, 10.35], [-5.66, 9.4, 11.76], [-5.66, 6.72, 11.65], [-7.55, 5.34, 13.03], [-5.66, 8.01, 13.03], [-7.55, 8.01, 13.03], [-5.66, 6.67, 14.36], [-5.66, 9.34, 14.36], [-7.55, 8.01, 15.7], [-5.66, 5.34, 15.7], [-7.55, 5.34, 15.7], [-5.66, 9.34, 17.03], [-5.66, 6.67, 17.03], [-7.55, 5.34, 18.37], [-5.66, 8.01, 18.37], [-7.55, 8.01, 18.37], [-5.66, 6.69, 19.75], [-5.66, 9.34, 19.72], [-7.55, 8.01, 21.0], [-5.66, 5.33, 21.04], [-7.55, 5.34, 21.05], [-5.66, 9.31, 22.38], [-5.66, 6.62, 22.46], [-7.54, 5.27, 23.65], [-5.66, 7.97, 23.72], [-7.54, 7.98, 23.73], [-5.66, 9.35, 25.1], [-1.89, 4.32, 6.67], [-3.77, 5.28, 7.63], [-1.89, 2.82, 7.74], [-3.77, 2.53, 7.57], [-1.89, 1.28, 8.88], [-1.89, 3.9, 9.2], [-3.78, 2.65, 10.38], [-1.89, 5.34, 10.35], [-3.77, 5.36, 10.35], [-1.89, 4.06, 11.76], [-1.89, 1.38, 11.65], [-3.77, 0.0, 13.03], [-1.89, 2.67, 13.03], [-3.77, 2.67, 13.03], [-1.89, 1.33, 14.36], [-1.89, 4.0, 14.36], [-3.77, 2.67, 15.7], [-1.89, 0.0, 15.7], [-3.77, 0.0, 15.7], [-1.89, 4.0, 17.03], [-1.89, 1.33, 17.03], [-3.77, 0.0, 18.37], [-1.89, 2.67, 18.37], [-3.77, 2.67, 18.37], [-1.89, 1.36, 19.76], [-1.89, 4.01, 19.71], [-3.78, 2.67, 21.01], [-1.89, 10.66, 21.04], [-3.78, 0.01, 21.05], [-1.89, 3.95, 22.36], [-1.89, 1.27, 22.48], [-3.78, 10.63, 23.66], [-1.88, 2.63, 23.74], [-3.77, 2.64, 23.77], [-1.89, 4.0, 25.07], [-1.89, 9.66, 6.67], [-3.77, 10.61, 7.63], [-1.89, 8.16, 7.74], [-3.77, 7.87, 7.57], [-1.89, 6.62, 8.88], [-1.89, 9.23, 9.2], [-3.78, 7.99, 10.38], [-1.89, 0.0, 10.35], [-3.77, 0.02, 10.35], [-1.89, 9.4, 11.76], [-1.89, 6.72, 11.65], [-3.77, 5.34, 13.03], [-1.89, 8.01, 13.03], [-3.77, 8.01, 13.03], [-1.89, 6.67, 14.36], [-1.89, 9.34, 14.36], [-3.77, 8.01, 15.7], [-1.89, 5.34, 15.7], [-3.77, 5.34, 15.7], [-1.89, 9.34, 17.03], [-1.89, 6.67, 17.03], [-3.77, 5.34, 18.37], [-1.89, 8.01, 18.37], [-3.77, 8.01, 18.37], [-1.89, 6.7, 19.75], [-1.89, 9.35, 19.71], [-3.78, 8.01, 21.0], [-1.89, 5.32, 21.04], [-3.78, 5.34, 21.05], [-1.89, 9.28, 22.35], [-1.88, 6.6, 22.48], [-3.78, 5.27, 23.65], [-1.88, 7.97, 23.73], [-3.78, 7.98, 23.73], [-1.94, 9.33, 25.04], [-9.44, 4.32, 6.67], [-11.32, 5.28, 7.63], [-9.44, 2.82, 7.74], [-11.32, 2.53, 7.57], [-9.44, 1.28, 8.88], [-9.44, 3.9, 9.2], [-0.0, 2.65, 10.38], [-9.44, 5.34, 10.35], [-11.32, 5.36, 10.35], [-9.44, 4.06, 11.76], [-9.44, 1.38, 11.65], [0.0, 0.0, 13.03], [-9.44, 2.67, 13.03], [0.0, 2.67, 13.03], [-9.44, 1.33, 14.36], [-9.44, 4.0, 14.36], [0.0, 2.67, 15.7], [-9.44, 0.0, 15.7], [0.0, 0.0, 15.7], [-9.44, 4.0, 17.03], [-9.44, 1.33, 17.03], [0.0, 0.0, 18.37], [-9.44, 2.67, 18.37], [0.0, 2.67, 18.37], [-9.43, 1.36, 19.76], [-9.44, 4.01, 19.71], [-0.0, 2.67, 21.0], [-9.43, 10.66, 21.04], [-0.0, 0.01, 21.04], [-9.43, 3.95, 22.36], [-9.43, 1.27, 22.48], [-11.32, 10.62, 23.63], [-9.44, 2.63, 23.74], [-11.32, 2.66, 23.75], [-9.43, 4.0, 25.07], [-9.44, 9.66, 6.67], [-11.32, 10.61, 7.63], [-9.44, 8.16, 7.74], [-11.32, 7.87, 7.57], [-9.44, 6.62, 8.88], [-9.44, 9.23, 9.2], [-0.0, 7.99, 10.38], [-9.44, 0.0, 10.35], [-11.32, 0.02, 10.35], [-9.44, 9.4, 11.76], [-9.44, 6.72, 11.65], [0.0, 5.34, 13.03], [-9.44, 8.01, 13.03], [0.0, 8.01, 13.03], [-9.44, 6.67, 14.36], [-9.44, 9.34, 14.36], [0.0, 8.01, 15.7], [-9.44, 5.34, 15.7], [0.0, 5.34, 15.7], [-9.44, 9.34, 17.03], [-9.44, 6.67, 17.03], [0.0, 5.34, 18.37], [-9.44, 8.01, 18.37], [0.0, 8.01, 18.37], [-9.43, 6.7, 19.75], [-9.43, 9.35, 19.71], [-0.0, 8.01, 21.0], [-9.43, 5.32, 21.04], [-11.32, 5.34, 21.04], [-9.44, 9.29, 22.35], [-9.44, 6.6, 22.47], [-0.0, 5.28, 23.63], [-9.44, 7.97, 23.73], [-11.32, 8.01, 23.76], [-9.38, 9.34, 25.04], [-5.66, 6.27, 36.53], [-8.49, 4.49, 35.42], [-5.66, 8.05, 33.44], [-8.49, 6.27, 32.35], [-5.67, 6.34, 30.36], [-8.28, 4.47, 29.35], [-7.52, 8.1, 26.07], [-9.54, 5.49, 26.77], [-0.0, 6.27, 36.53], [-2.83, 4.49, 35.42], [-11.32, 8.05, 33.44], [-2.83, 6.27, 32.35], [-0.01, 6.2, 30.13], [-3.05, 4.47, 29.35], [-11.32, 8.08, 26.15], [-1.77, 5.49, 26.78], [-5.66, 9.83, 36.53], [-8.49, 8.05, 35.42], [-5.66, 0.94, 33.44], [-8.49, 9.83, 32.35], [-5.67, 9.76, 30.35], [-8.56, 8.07, 29.21], [-5.65, 0.07, 26.99], [-9.59, 0.03, 26.79], [-0.0, 9.83, 36.53], [-2.83, 8.05, 35.42], [-11.32, 0.94, 33.44], [-2.83, 9.83, 32.35], [-0.0, 9.92, 30.14], [-2.78, 8.07, 29.21], [-1.73, 0.02, 26.8], [-3.8, 8.09, 26.07], [-5.66, 2.71, 36.53], [-8.49, 0.93, 35.42], [-5.66, 4.49, 33.44], [-8.49, 2.71, 32.35], [-5.67, 2.72, 30.23], [-8.24, 0.95, 29.38], [-5.66, 5.37, 26.97], [-7.59, 2.75, 26.15], [-0.0, 2.71, 36.53], [-2.83, 0.93, 35.42], [-11.32, 4.49, 33.44], [-2.83, 2.71, 32.35], [-11.32, 2.69, 29.81], [-3.09, 0.96, 29.38], [-11.32, 2.77, 26.13], [-3.72, 2.76, 26.14]], "relaxed_positions_A": [[-5.66, 4.32, 6.67], [-7.55, 5.28, 7.63], [-5.66, 2.82, 7.74], [-7.55, 2.53, 7.57], [-5.66, 1.28, 8.88], [-5.66, 3.9, 9.2], [-7.55, 2.65, 10.38], [-5.66, 5.34, 10.35], [-7.55, 5.36, 10.35], [-5.66, 4.06, 11.76], [-5.66, 1.38, 11.65], [-7.55, 0.0, 13.03], [-5.66, 2.67, 13.03], [-7.55, 2.67, 13.03], [-5.66, 1.33, 14.36], [-5.66, 4.0, 14.36], [-7.55, 2.67, 15.7], [-5.66, 0.0, 15.7], [-7.55, 0.0, 15.7], [-5.66, 4.0, 17.03], [-5.66, 1.33, 17.03], [-7.55, 0.0, 18.37], [-5.66, 2.67, 18.37], [-7.55, 2.67, 18.37], [-5.66, 1.34, 19.72], [-5.66, 4.0, 19.71], [-7.55, 2.67, 21.04], [-5.66, 10.68, 21.05], [-7.55, 0.01, 21.03], [-5.66, 3.99, 22.39], [-5.66, 1.33, 22.42], [-7.55, 10.71, 23.75], [-5.66, 2.68, 23.73], [-7.55, 2.66, 23.75], [-5.66, 3.96, 25.15], [-5.66, 9.66, 6.67], [-7.55, 10.61, 7.63], [-5.66, 8.16, 7.74], [-7.55, 7.87, 7.57], [-5.66, 6.62, 8.88], [-5.66, 9.23, 9.2], [-7.55, 7.99, 10.38], [-5.66, 0.0, 10.35], [-7.55, 0.02, 10.35], [-5.66, 9.4, 11.76], [-5.66, 6.72, 11.65], [-7.55, 5.34, 13.03], [-5.66, 8.01, 13.03], [-7.55, 8.01, 13.03], [-5.66, 6.67, 14.36], [-5.66, 9.34, 14.36], [-7.55, 8.01, 15.7], [-5.66, 5.34, 15.7], [-7.55, 5.34, 15.7], [-5.66, 9.34, 17.03], [-5.66, 6.67, 17.03], [-7.55, 5.34, 18.37], [-5.66, 8.01, 18.37], [-7.55, 8.01, 18.37], [-5.66, 6.67, 19.71], [-5.66, 9.34, 19.71], [-7.55, 8.01, 21.03], [-5.66, 5.33, 21.05], [-7.55, 5.34, 21.03], [-5.66, 9.33, 22.37], [-5.66, 6.65, 22.41], [-7.54, 5.36, 23.75], [-5.66, 8.03, 23.68], [-7.54, 8.0, 23.7], [-5.66, 9.31, 25.12], [-1.89, 4.32, 6.67], [-3.77, 5.28, 7.63], [-1.89, 2.82, 7.74], [-3.77, 2.53, 7.57], [-1.89, 1.28, 8.88], [-1.89, 3.9, 9.2], [-3.78, 2.65, 10.38], [-1.89, 5.34, 10.35], [-3.77, 5.36, 10.35], [-1.89, 4.06, 11.76], [-1.89, 1.38, 11.65], [-3.77, 0.0, 13.03], [-1.89, 2.67, 13.03], [-3.77, 2.67, 13.03], [-1.89, 1.33, 14.36], [-1.89, 4.0, 14.36], [-3.77, 2.67, 15.7], [-1.89, 0.0, 15.7], [-3.77, 0.0, 15.7], [-1.89, 4.0, 17.03], [-1.89, 1.33, 17.03], [-3.77, 0.0, 18.37], [-1.89, 2.67, 18.37], [-3.77, 2.67, 18.37], [-1.89, 1.35, 19.72], [-1.89, 4.01, 19.69], [-3.78, 2.67, 21.04], [-1.89, 10.67, 21.04], [-3.78, 0.01, 21.03], [-1.89, 3.96, 22.35], [-1.89, 1.3, 22.43], [-3.77, 10.71, 23.75], [-1.88, 2.68, 23.69], [-3.77, 2.66, 23.75], [-1.88, 3.97, 25.09], [-1.89, 9.66, 6.67], [-3.77, 10.61, 7.63], [-1.89, 8.16, 7.74], [-3.77, 7.87, 7.57], [-1.89, 6.62, 8.88], [-1.89, 9.23, 9.2], [-3.78, 7.99, 10.38], [-1.89, 0.0, 10.35], [-3.77, 0.02, 10.35], [-1.89, 9.4, 11.76], [-1.89, 6.72, 11.65], [-3.77, 5.34, 13.03], [-1.89, 8.01, 13.03], [-3.77, 8.01, 13.03], [-1.89, 6.67, 14.36], [-1.89, 9.34, 14.36], [-3.77, 8.01, 15.7], [-1.89, 5.34, 15.7], [-3.77, 5.34, 15.7], [-1.89, 9.34, 17.03], [-1.89, 6.67, 17.03], [-3.77, 5.34, 18.37], [-1.89, 8.01, 18.37], [-3.77, 8.01, 18.37], [-1.89, 6.69, 19.72], [-1.89, 9.36, 19.68], [-3.78, 8.01, 21.03], [-1.89, 5.33, 21.04], [-3.78, 5.34, 21.03], [-1.89, 9.29, 22.31], [-1.89, 6.63, 22.41], [-3.78, 5.35, 23.75], [-1.89, 8.02, 23.66], [-3.78, 8.0, 23.7], [-1.93, 9.33, 25.0], [-9.44, 4.32, 6.67], [-11.32, 5.28, 7.63], [-9.44, 2.82, 7.74], [-11.32, 2.53, 7.57], [-9.44, 1.28, 8.88], [-9.44, 3.9, 9.2], [-0.0, 2.65, 10.38], [-9.44, 5.34, 10.35], [-11.32, 5.36, 10.35], [-9.44, 4.06, 11.76], [-9.44, 1.38, 11.65], [0.0, 0.0, 13.03], [-9.44, 2.67, 13.03], [0.0, 2.67, 13.03], [-9.44, 1.33, 14.36], [-9.44, 4.0, 14.36], [0.0, 2.67, 15.7], [-9.44, 0.0, 15.7], [0.0, 0.0, 15.7], [-9.44, 4.0, 17.03], [-9.44, 1.33, 17.03], [0.0, 0.0, 18.37], [-9.44, 2.67, 18.37], [0.0, 2.67, 18.37], [-9.43, 1.35, 19.72], [-9.44, 4.01, 19.69], [0.0, 2.66, 21.03], [-9.43, 10.67, 21.04], [0.0, 0.01, 21.02], [-9.44, 3.96, 22.35], [-9.44, 1.3, 22.43], [-11.32, 10.7, 23.73], [-9.45, 2.68, 23.69], [-11.32, 2.66, 23.74], [-9.44, 3.97, 25.09], [-9.44, 9.66, 6.67], [-11.32, 10.61, 7.63], [-9.44, 8.16, 7.74], [-11.32, 7.87, 7.57], [-9.44, 6.62, 8.88], [-9.44, 9.23, 9.2], [-0.0, 7.99, 10.38], [-9.44, 0.0, 10.35], [-11.32, 0.02, 10.35], [-9.44, 9.4, 11.76], [-9.44, 6.72, 11.65], [0.0, 5.34, 13.03], [-9.44, 8.01, 13.03], [0.0, 8.01, 13.03], [-9.44, 6.67, 14.36], [-9.44, 9.34, 14.36], [0.0, 8.01, 15.7], [-9.44, 5.34, 15.7], [0.0, 5.34, 15.7], [-9.44, 9.34, 17.03], [-9.44, 6.67, 17.03], [0.0, 5.34, 18.37], [-9.44, 8.01, 18.37], [0.0, 8.01, 18.37], [-9.43, 6.69, 19.72], [-9.43, 9.36, 19.68], [0.0, 8.01, 21.02], [-9.43, 5.33, 21.04], [-11.32, 5.35, 21.02], [-9.43, 9.29, 22.31], [-9.43, 6.63, 22.41], [0.0, 5.35, 23.71], [-9.44, 8.02, 23.66], [-11.32, 8.01, 23.7], [-9.4, 9.33, 25.0], [-5.67, 6.28, 36.33], [-8.5, 4.5, 35.22], [-5.67, 8.06, 33.24], [-8.5, 6.28, 32.14], [-5.67, 6.37, 30.2], [-8.22, 4.42, 29.3], [-7.53, 8.08, 26.02], [-9.55, 5.51, 26.81], [-0.01, 6.28, 36.33], [-2.84, 4.5, 35.22], [-11.33, 8.06, 33.24], [-2.84, 6.28, 32.14], [-0.01, 6.21, 30.03], [-3.11, 4.42, 29.3], [-11.32, 8.03, 26.05], [-1.77, 5.5, 26.81], [-5.67, 9.84, 36.33], [-8.5, 8.06, 35.22], [-5.67, 0.94, 33.24], [-8.5, 9.84, 32.14], [-5.67, 9.76, 30.21], [-8.58, 8.07, 29.17], [-5.66, 0.08, 26.98], [-9.6, -0.1, 26.83], [-0.01, 9.84, 36.33], [-2.84, 8.06, 35.22], [-11.33, 0.94, 33.24], [-2.84, 9.84, 32.14], [-0.01, 9.94, 30.09], [-2.76, 8.07, 29.17], [-1.73, -0.1, 26.83], [-3.8, 8.08, 26.02], [-5.67, 2.72, 36.33], [-8.5, 0.94, 35.22], [-5.67, 4.5, 33.24], [-8.5, 2.72, 32.14], [-5.67, 2.73, 29.99], [-8.23, 1.02, 29.3], [-5.66, 5.3, 26.97], [-7.63, 2.74, 26.1], [-0.01, 2.72, 36.33], [-2.84, 0.94, 35.22], [-11.33, 4.5, 33.24], [-2.84, 2.72, 32.14], [-11.33, 2.73, 29.72], [-3.11, 1.02, 29.3], [-11.32, 2.74, 26.11], [-3.69, 2.74, 26.1]], "largest_force_eV_per_A": 0.021}, "notes_on_the_results": {"warnings": ["LaAlO₃'s bare levels, and so the dipole, are those of its partly filled plane, and may be far from a real surface's. So may the line-up, where the crystals hardly bond.", "The joined cell has rearranged, moving an atom of Ho in Ho by 2.1 Å, and another search could end elsewhere."]}, "run_times": ["structure search with the learned potential PET-MAD and D3 (258 atoms): 990 s on 16 vCPUs (AMD EPYC).", "r²SCAN+rVV10 potentials and edges of a bulk crystal in our DFT code (5 atoms): 4 s on 16 vCPUs (AMD EPYC).", "HSE06 band edges of a bulk crystal in our DFT code (5 atoms): 5 s on 16 vCPUs (AMD EPYC).", "r²SCAN+rVV10 relaxation of a slab in our DFT code, 3 runs (48 to 258 atoms): 46 to 1,160 s each on 16 vCPUs (AMD EPYC).", "r²SCAN+rVV10 single point of a slab in our DFT code (258 atoms): 611 s on 60 vCPUs (Intel Xeon).", "r²SCAN+rVV10 single point of a slab in our DFT code, 2 runs (48 to 210 atoms): 38 to 261 s each on 16 vCPUs (AMD EPYC)."]}